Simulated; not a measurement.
{"material": "R-3m NaInSe₂(10-14) on I4/m Ga₂Te₅(101)", "family": "junctions of semiconductors and insulators", "design": {"substrate": "Ga2Te5", "film": "NaInSe2", "fit": 1}, "method": "One abrupt interface between two stoichiometric slabs in vacuum, at 0 K, with the film strained to the substrate. Indices are on the axes of each space group's standard setting. Each crystal was relaxed beforehand in r²SCAN+rVV10 in VASP. The learned potential PET-MAD ranked its faces and endings, and with D3 chose the arrangement, and but for magnetic metals and some other magnets set the film's thinning and inner displacements and each slab's far face, which DFT holds as they are. r²SCAN+rVV10 in our DFT code (PAW, 480 eV, dipole correction) relaxed up to 6 Å on each side of the interface, and the same atoms of each slab alone, for up to three pairs of endings. The values are those of the pair with the highest work of separation less the cost of its two cuts, which is the potential's less what the bare slabs gain in DFT. Band edges are those of the unstrained bulk crystals in HSE06, plus any spin–orbit shift from r²SCAN in VASP, lined up by the atoms' potentials in each slab's middle, and followed to the interface along any field there.", "check_against_measurements": {"summary": "The valence offsets were compared with published measurements on 103 pairs, whatever face was measured, and the conduction offsets on 40, many of them derived from measured gaps. They were 0.91 and 0.93 eV off (root mean square). Half of the valence offsets were within 0.38 eV, but 19 missed by over 1 eV, and the worst by 3.9 eV. Sorted afterwards, those with a face that is said to be made neutral by a partly filled plane, or with a warning of a field, did no better than predicting no change, and those with a gap of over 6 eV were about 1.2 eV off. The work and the dipole are unchecked. About a fifth of the library was added after this comparison: most of its magnets, ordered alloys and semimetals, every crystal of over 24 atoms, and those with Pr, Nd or a noble gas.", "properties": {"valence offset": {"bar": "missed, with a mean error in a change of 0.92 eV, against a bar of 0.35 and 1.76 for predicting no change", "least_change_taken_as_resolved": "0.95 eV"}, "conduction offset": {"bar": "missed, with a mean error in a change of 0.70 eV, against a bar of 0.35 and 1.42 for predicting no change", "least_change_taken_as_resolved": "0.95 eV"}}}, "known_limit": "Our DFT code often warns that a k-mesh, which is shifted off Γ, lacks the crystal's symmetry. For 107 bulk crystals with that warning, the HSE06 gaps were within 0.1 eV of VASP's. Its effect on the slabs is untested.", "warnings": ["Nothing tests how far the two crystals would react in time, or whether this interface could be grown. Other faces, endings or oxygen contents can give very different values."], "caution": "Some of these results are doubtful; see the notes after them.", "substrate": {"formula": "Ga2Te5", "space_group": "I4/m", "lattice_lengths_A": [8.016, 8.016, 6.861], "face": "(101)", "cells_in_the_ending": 1, "outer_planes_before_relaxing": "Te, Ga at 0.4 Å, Te at 0.8 Å, Te at 1.7 Å", "on_the_relaxed_bare_face": "each element's outermost atom lies at a depth of 0.0 Å for Te and 1.4 Å for Ga", "hse06_gap_eV": 1.5, "r2scan_rvv10_gap_without_spin_orbit_coupling_eV": 1.18, "spin_orbit_coupling_included": true, "bare_ionisation_energy_eV": 5.44, "bare_electron_affinity_eV": 3.95}, "film": {"formula": "NaInSe2", "space_group": "R-3m", "lattice_lengths_A": [3.979, 3.979, 20.692], "face": "(10-14)", "cells_in_the_ending": 1, "outer_planes_before_relaxing": "NaInSe₂, NaInSe₂ at 3.0 Å", "on_the_relaxed_bare_face": "each element's outermost atom lies at a depth of 0.0 Å for Se, 0.2 Å for Na and 0.5 Å for In", "note": "The lattice lengths are the unstrained crystal's, and the bare levels the strained film's.", "hse06_gap_eV": 1.78, "r2scan_rvv10_gap_without_spin_orbit_coupling_eV": 1.46, "spin_orbit_coupling_included": true, "bare_ionisation_energy_eV": 5.65, "bare_electron_affinity_eV": 3.87}, "fit": "4 cells of NaInSe₂(10-14) on 3 of Ga₂Te₅(101), with [1-210] along [010], in 126.9 Å² and 233 atoms; the film is strained by +0.7% and −4.5% in the plane and +1.2% along its normal", "values": {"valence_offset_eV": -1.11, "conduction_offset_eV": -0.82, "work_of_separation_J_per_m2": 0.33, "shortest_distance_across_A": 2.5, "interface_dipole_eV": -0.9, "alignment": "staggered (type II), with the lower conduction edge in NaInSe₂ and the higher valence edge in Ga₂Te₅"}, "standard_errors": {}, "definitions": {"valence_offset_eV": "The film's valence edge less the substrate's.", "conduction_offset_eV": "The film's conduction edge less the substrate's.", "work_of_separation_J_per_m2": "The energy to part the interface into two relaxed slabs, with the film still strained.", "shortest_distance_across_A": "The shortest distance between an atom of the substrate and one of the film.", "interface_dipole_eV": "How far joining raises the film's levels against the substrate's, from where a common vacuum level puts them."}, "search": ["the learned potential PET-MAD, with D3's dispersion, relaxed 32 placings, and has a work of separation of 0.37 J/m² for this one", "Ga₂Te₅ ends, before relaxing and in one cell of its face, in Te, Ga at 0.4 Å, Te at 0.8 Å, Te at 1.7 Å", "NaInSe₂ ends, before relaxing and in one cell of its face, in NaInSe₂, NaInSe₂ at 3.0 Å"], "other_endings": [], "bonding": "shortest distance across 2.50 Å (Se–Ga, the film's atom first); contacts within 1.17 times their covalent radii and 0.7 Å of both atoms' shortest: Se–Ga 2.4 per nm² at 2.50–2.56 Å, In–Te 0.8 per nm² at 2.83 Å, Na–Te 3.9 per nm² at 3.03–3.43 Å", "structure": {"cell_A": [[-4.849, 6.383, 0.0], [-10.178, -12.766, 0.0], [0.0, 0.0, 61.44]], "symbols": "Te Ga Te Te Te Ga Te Te Ga Te Te Te Ga Te Te Ga Te Te Te Ga Te Te Ga Te Te Te Ga Te Te Ga Te Te Te Ga Te Te Ga Te Te Te Ga Te Te Ga Te Te Te Ga Te Te Ga Te Te Te Ga Te Te Ga Te Te Te Ga Te Te Ga Te Te Te Ga Te Te Ga Te Te Te Ga Te Te Ga Te Te Te Ga Te Te Ga Te Te Te Ga Te Te Ga Te Te Te Ga Te Te Ga Te Te Te Ga Te Se Na In Se Se Na In Se Se Na In Se Se Na In Se Se Na In Se Se Na In Se Se Na In Se Se Na In Se Se Na In Se Se Na In Se Se Na In Se Se Na In Se Se Na In Se Se Na In Se Se Na In Se Se Na In Se Se Na In Se Se Na In Se Se Na In Se Se Na In Se Se Na In Se Se Na In Se Se Na In Se Se Na In Se Se Na In Se Se Na In Se Se Na In Se Se Na In Se Se Na In Se Se Na In Se Se Na In Se Se Na In Se", "substrate_atoms": 105, "positions_from_the_learned_potential_A": [[-4.95, -1.9, 6.85], [-6.09, -3.63, 8.29], [-6.7, 1.8, 7.84], [-2.77, -1.82, 8.65], [-5.07, -5.43, 9.88], [-7.69, -5.76, 10.1], [-6.72, -1.83, 10.52], [-6.87, 1.68, 12.35], [-1.06, -0.8, 12.76], [-3.67, -1.07, 13.1], [-6.15, -4.67, 14.07], [-6.85, -1.88, 15.03], [-2.83, -2.15, 15.37], [-8.5, 1.75, 15.78], [-3.79, -1.02, 17.56], [-4.61, -3.5, 17.97], [-7.22, -3.77, 18.31], [-1.3, -0.98, 19.28], [-3.77, -4.58, 20.24], [-6.39, -4.85, 20.58], [-5.42, -0.95, 21.0], [-7.35, -3.72, 22.77], [-8.16, -6.2, 23.19], [-2.37, -0.09, 23.52], [-4.85, -3.68, 24.49], [-5.55, -0.9, 25.46], [-1.54, -1.17, 25.79], [-7.2, 2.73, 26.21], [-2.62, 0.03, 27.83], [-3.3, -2.43, 28.38], [-5.87, -2.82, 28.98], [-8.31, -6.33, 29.76], [-7.11, 2.85, 30.58], [-4.8, -3.8, 31.26], [-5.77, -6.22, 31.3], [-13.35, -8.28, 6.85], [-4.32, 2.76, 8.29], [-10.26, -10.97, 7.84], [-11.17, -8.2, 8.65], [-3.3, 0.95, 9.88], [-5.91, 0.62, 10.1], [-4.94, 4.56, 10.52], [-10.42, -11.08, 12.35], [-9.46, -7.19, 12.76], [-12.07, -7.46, 13.1], [-4.37, 1.71, 14.07], [-5.07, 4.5, 15.03], [-11.23, -8.54, 15.37], [-1.87, 1.75, 15.78], [-12.2, -7.4, 17.56], [-2.83, 2.88, 17.97], [-5.44, 2.61, 18.31], [-9.7, -7.37, 19.28], [-2.0, 1.8, 20.24], [-4.61, 1.53, 20.58], [-13.83, -7.34, 21.0], [-5.57, 2.67, 22.77], [-6.39, 0.18, 23.19], [-10.77, -6.47, 23.52], [-3.07, 2.7, 24.49], [-13.95, -7.28, 25.46], [-9.94, -7.55, 25.79], [-10.75, -10.03, 26.21], [-10.85, -6.41, 27.97], [-11.73, -8.84, 28.37], [-4.16, 3.63, 28.72], [-6.53, -0.05, 29.71], [-10.88, -9.96, 30.63], [-3.34, 2.56, 31.01], [-3.92, 0.03, 31.08], [-6.73, -8.28, 6.85], [-12.72, -3.63, 8.29], [-8.48, -4.59, 7.84], [-9.39, -1.82, 8.65], [-11.7, -5.43, 9.88], [-14.31, -5.76, 10.1], [-8.49, -8.21, 10.52], [-8.64, -4.7, 12.35], [-7.68, -0.8, 12.76], [-10.29, -1.07, 13.1], [-12.77, -4.67, 14.07], [-8.62, -8.26, 15.03], [-9.46, -2.15, 15.37], [-10.27, -4.64, 15.78], [-10.42, -1.02, 17.56], [-11.23, -3.5, 17.97], [-9.0, -10.16, 18.31], [-7.92, -0.98, 19.28], [-10.4, -4.58, 20.24], [-13.01, -4.85, 20.58], [-7.2, -7.34, 21.0], [-9.12, -10.1, 22.77], [-14.79, -6.2, 23.19], [-9.0, -0.09, 23.52], [-11.47, -3.68, 24.49], [-7.33, -7.28, 25.46], [-8.16, -1.17, 25.79], [-8.98, -3.65, 26.21], [-9.11, -0.07, 27.99], [-9.95, -2.52, 28.42], [-7.72, -9.13, 28.8], [-10.16, -12.73, 29.62], [-9.25, -3.62, 30.76], [-11.91, -4.04, 31.02], [-12.58, -6.54, 31.1], [-8.93, -8.27, 54.59], [-10.87, -2.19, 54.35], [-9.08, -10.89, 54.05], [-7.95, -2.48, 54.2], [-9.17, -10.96, 51.39], [-8.72, -8.1, 51.51], [-5.6, -5.73, 51.43], [-10.71, -2.06, 51.31], [-5.56, -5.71, 48.64], [-9.0, -10.82, 48.52], [-10.7, -2.04, 48.52], [-10.98, -4.76, 48.41], [-10.65, -2.02, 45.73], [-5.36, -5.54, 45.62], [-8.51, -7.94, 45.62], [-8.8, -10.65, 45.5], [-8.47, -7.91, 42.83], [-10.45, -1.86, 42.71], [-8.75, -10.64, 42.71], [-7.59, -2.18, 42.6], [-8.71, -10.61, 39.92], [-8.27, -7.75, 39.81], [-5.12, -5.36, 39.81], [-10.25, -1.69, 39.69], [-5.08, -5.31, 37.09], [-8.56, -10.43, 37.02], [-10.17, -1.68, 37.0], [-10.59, -4.45, 36.96], [-10.06, -1.7, 34.34], [-4.92, -5.29, 34.25], [-7.91, -7.38, 34.17], [-8.04, -9.97, 33.28], [-5.06, -0.29, 54.59], [-2.15, -0.59, 54.35], [-5.2, -2.92, 54.05], [-14.25, -7.27, 54.2], [-5.29, -2.98, 51.39], [-4.84, -0.12, 51.51], [-1.72, 2.25, 51.43], [-1.99, -0.47, 51.31], [-11.86, -10.49, 48.64], [-5.12, -2.84, 48.52], [-1.97, -0.45, 48.52], [-7.11, 3.22, 48.41], [-1.93, -0.43, 45.73], [-11.67, -10.33, 45.62], [-4.64, 0.04, 45.62], [-4.92, -2.67, 45.5], [-4.59, 0.06, 42.83], [-1.73, -0.26, 42.71], [-4.88, -2.66, 42.71], [-13.89, -6.97, 42.6], [-4.83, -2.64, 39.92], [-4.39, 0.23, 39.81], [-11.42, -10.14, 39.81], [-1.53, -0.09, 39.69], [-11.45, -10.13, 36.89], [-4.68, -2.49, 36.82], [-1.5, -0.11, 36.78], [-6.59, 3.56, 36.6], [-1.55, -0.13, 33.99], [-11.15, -9.87, 33.85], [-4.3, 0.52, 33.85], [-4.69, -2.59, 33.48], [-11.36, -5.08, 54.59], [-8.45, -5.38, 54.35], [-11.5, -7.7, 54.05], [-5.53, -5.67, 54.2], [-11.59, -7.77, 51.39], [-11.15, -4.91, 51.51], [-8.02, -2.54, 51.43], [-8.29, -5.25, 51.31], [-7.99, -2.52, 48.64], [-11.42, -7.63, 48.52], [-8.27, -5.24, 48.52], [-8.56, -7.95, 48.41], [-8.23, -5.22, 45.73], [-7.79, -2.35, 45.62], [-10.94, -4.74, 45.62], [-11.22, -7.46, 45.5], [-10.89, -4.72, 42.83], [-8.03, -5.05, 42.71], [-11.18, -7.44, 42.71], [-5.16, -5.37, 42.6], [-11.13, -7.42, 39.92], [-10.69, -4.56, 39.81], [-7.54, -2.16, 39.81], [-7.83, -4.88, 39.69], [-7.49, -2.13, 37.1], [-10.92, -7.28, 36.78], [-7.78, -4.83, 36.98], [-8.07, -7.62, 36.85], [-7.74, -4.7, 34.27], [-7.55, -1.65, 32.67], [-10.43, -4.41, 34.34], [-10.57, -7.0, 33.74], [-7.48, 2.9, 54.59], [-4.57, 2.6, 54.35], [-7.62, 0.28, 54.05], [-11.83, -10.46, 54.2], [-7.72, 0.21, 51.39], [-7.27, 3.07, 51.51], [-4.15, 5.44, 51.43], [-4.41, 2.73, 51.31], [-14.29, -7.3, 48.64], [-7.55, 0.35, 48.52], [-4.39, 2.74, 48.52], [-4.68, 0.02, 48.41], [-4.35, 2.76, 45.73], [-14.09, -7.14, 45.62], [-7.06, 3.23, 45.62], [-7.35, 0.52, 45.5], [-7.02, 3.26, 42.83], [-4.15, 2.93, 42.71], [-7.3, 0.53, 42.71], [-11.46, -10.16, 42.6], [-7.26, 0.56, 39.92], [-6.82, 3.42, 39.81], [-13.84, -6.95, 39.81], [-3.95, 3.1, 39.69], [-13.82, -6.96, 36.93], [-7.09, 0.69, 36.84], [-3.95, 3.1, 37.04], [-4.21, 0.42, 36.6], [-3.93, 3.24, 33.33], [-13.62, -6.68, 33.95], [-6.78, 3.56, 33.77], [-6.93, 0.91, 33.9]], "relaxed_positions_A": [[-4.95, -1.9, 6.85], [-6.09, -3.63, 8.29], [-6.7, 1.8, 7.84], [-2.77, -1.82, 8.65], [-5.07, -5.43, 9.88], [-7.69, -5.76, 10.1], [-6.72, -1.83, 10.52], [-6.87, 1.68, 12.35], [-1.06, -0.8, 12.76], [-3.67, -1.07, 13.1], [-6.15, -4.67, 14.07], [-6.85, -1.88, 15.03], [-2.83, -2.15, 15.37], [-8.5, 1.75, 15.78], [-3.79, -1.02, 17.56], [-4.61, -3.5, 17.97], [-7.22, -3.77, 18.31], [-1.3, -0.98, 19.28], [-3.77, -4.58, 20.24], [-6.39, -4.85, 20.58], [-5.42, -0.95, 21.0], [-7.35, -3.72, 22.77], [-8.16, -6.2, 23.19], [-2.37, -0.09, 23.52], [-4.85, -3.68, 24.49], [-5.55, -0.9, 25.46], [-1.54, -1.17, 25.79], [-7.2, 2.73, 26.21], [-2.64, 0.03, 27.83], [-3.3, -2.43, 28.37], [-5.87, -2.82, 28.99], [-8.36, -6.34, 29.73], [-7.13, 2.85, 30.59], [-4.82, -3.82, 31.26], [-5.79, -6.22, 31.34], [-13.35, -8.28, 6.85], [-4.32, 2.76, 8.29], [-10.26, -10.97, 7.84], [-11.17, -8.2, 8.65], [-3.3, 0.95, 9.88], [-5.91, 0.62, 10.1], [-4.94, 4.56, 10.52], [-10.42, -11.08, 12.35], [-9.46, -7.19, 12.76], [-12.07, -7.46, 13.1], [-4.37, 1.71, 14.07], [-5.07, 4.5, 15.03], [-11.23, -8.54, 15.37], [-1.87, 1.75, 15.78], [-12.2, -7.4, 17.56], [-2.83, 2.88, 17.97], [-5.44, 2.61, 18.31], [-9.7, -7.37, 19.28], [-2.0, 1.8, 20.24], [-4.61, 1.53, 20.58], [-13.83, -7.34, 21.0], [-5.57, 2.67, 22.77], [-6.39, 0.18, 23.19], [-10.77, -6.47, 23.52], [-3.07, 2.7, 24.49], [-13.95, -7.28, 25.46], [-9.94, -7.55, 25.79], [-10.75, -10.03, 26.21], [-10.86, -6.4, 27.97], [-11.74, -8.84, 28.36], [-4.16, 3.64, 28.73], [-6.52, -0.03, 29.67], [-10.88, -9.94, 30.62], [-3.34, 2.58, 31.0], [-3.92, 0.05, 31.09], [-6.73, -8.28, 6.85], [-12.72, -3.63, 8.29], [-8.48, -4.59, 7.84], [-9.39, -1.82, 8.65], [-11.7, -5.43, 9.88], [-14.31, -5.76, 10.1], [-8.49, -8.21, 10.52], [-8.64, -4.7, 12.35], [-7.68, -0.8, 12.76], [-10.29, -1.07, 13.1], [-12.77, -4.67, 14.07], [-8.62, -8.26, 15.03], [-9.46, -2.15, 15.37], [-10.27, -4.64, 15.78], [-10.42, -1.02, 17.56], [-11.23, -3.5, 17.97], [-9.0, -10.16, 18.31], [-7.92, -0.98, 19.28], [-10.4, -4.58, 20.24], [-13.01, -4.85, 20.58], [-7.2, -7.34, 21.0], [-9.12, -10.1, 22.77], [-14.79, -6.2, 23.19], [-9.0, -0.09, 23.52], [-11.47, -3.68, 24.49], [-7.33, -7.28, 25.46], [-8.16, -1.17, 25.79], [-8.98, -3.65, 26.21], [-9.11, -0.06, 27.99], [-9.96, -2.52, 28.42], [-7.73, -9.13, 28.8], [-10.19, -12.7, 29.62], [-9.26, -3.64, 30.75], [-11.92, -4.04, 31.02], [-12.61, -6.52, 31.11], [-8.95, -8.29, 54.63], [-10.89, -2.21, 54.39], [-9.09, -10.92, 54.09], [-7.96, -2.5, 54.23], [-9.18, -10.98, 51.43], [-8.73, -8.12, 51.55], [-5.61, -5.76, 51.47], [-10.73, -2.09, 51.35], [-5.58, -5.73, 48.68], [-9.01, -10.84, 48.56], [-10.71, -2.07, 48.56], [-11.0, -4.79, 48.44], [-10.67, -2.05, 45.77], [-5.38, -5.56, 45.66], [-8.53, -7.96, 45.66], [-8.81, -10.68, 45.54], [-8.48, -7.94, 42.87], [-10.47, -1.88, 42.75], [-8.77, -10.66, 42.75], [-7.6, -2.21, 42.64], [-8.72, -10.64, 39.96], [-8.28, -7.77, 39.85], [-5.13, -5.38, 39.85], [-10.27, -1.72, 39.73], [-5.08, -5.31, 37.13], [-8.56, -10.44, 37.01], [-10.17, -1.69, 37.02], [-10.59, -4.46, 36.99], [-10.02, -1.72, 34.36], [-4.91, -5.3, 34.25], [-7.88, -7.38, 34.19], [-8.04, -9.96, 33.31], [-5.07, -0.32, 54.63], [-2.16, -0.62, 54.39], [-5.21, -2.94, 54.09], [-14.26, -7.29, 54.23], [-5.31, -3.0, 51.43], [-4.86, -0.15, 51.55], [-1.74, 2.22, 51.47], [-2.0, -0.49, 51.35], [-11.88, -10.52, 48.68], [-5.14, -2.87, 48.56], [-1.98, -0.47, 48.56], [-7.12, 3.19, 48.44], [-1.94, -0.45, 45.77], [-11.68, -10.35, 45.66], [-4.65, 0.02, 45.66], [-4.94, -2.7, 45.54], [-4.6, 0.04, 42.87], [-1.74, -0.29, 42.75], [-4.89, -2.68, 42.75], [-13.9, -6.99, 42.64], [-4.84, -2.66, 39.96], [-4.41, 0.21, 39.85], [-11.43, -10.17, 39.85], [-1.54, -0.12, 39.73], [-11.45, -10.14, 36.94], [-4.7, -2.5, 36.7], [-1.5, -0.11, 36.78], [-6.59, 3.56, 36.63], [-1.55, -0.11, 34.02], [-11.15, -9.87, 33.84], [-4.31, 0.51, 33.85], [-4.66, -2.58, 33.5], [-11.37, -5.1, 54.63], [-8.46, -5.41, 54.39], [-11.52, -7.73, 54.09], [-5.54, -5.7, 54.23], [-11.61, -7.79, 51.43], [-11.16, -4.93, 51.55], [-8.04, -2.56, 51.47], [-8.3, -5.28, 51.35], [-8.0, -2.54, 48.68], [-11.44, -7.65, 48.56], [-8.29, -5.26, 48.56], [-8.57, -7.98, 48.44], [-8.24, -5.24, 45.77], [-7.8, -2.37, 45.66], [-10.95, -4.77, 45.66], [-11.24, -7.49, 45.54], [-10.91, -4.75, 42.87], [-8.04, -5.07, 42.75], [-11.19, -7.47, 42.75], [-5.18, -5.4, 42.64], [-11.15, -7.45, 39.96], [-10.71, -4.58, 39.85], [-7.55, -2.19, 39.85], [-7.84, -4.91, 39.73], [-7.48, -2.14, 37.16], [-10.9, -7.29, 36.77], [-7.79, -4.84, 36.99], [-8.05, -7.64, 36.89], [-7.73, -4.69, 34.29], [-7.59, -1.55, 32.56], [-10.42, -4.41, 34.34], [-10.54, -7.01, 33.8], [-7.49, 2.88, 54.63], [-4.59, 2.57, 54.39], [-7.64, 0.25, 54.09], [-11.84, -10.48, 54.23], [-7.73, 0.19, 51.43], [-7.28, 3.05, 51.55], [-4.16, 5.41, 51.47], [-4.42, 2.7, 51.35], [-14.3, -7.33, 48.68], [-7.56, 0.33, 48.56], [-4.41, 2.72, 48.56], [-4.7, -0.0, 48.44], [-4.36, 2.74, 45.77], [-14.1, -7.16, 45.66], [-7.07, 3.21, 45.66], [-7.36, 0.49, 45.54], [-7.03, 3.23, 42.87], [-4.17, 2.91, 42.75], [-7.31, 0.51, 42.75], [-11.48, -10.19, 42.64], [-7.27, 0.53, 39.96], [-6.83, 3.4, 39.85], [-13.86, -6.98, 39.85], [-3.97, 3.07, 39.73], [-13.81, -6.97, 36.98], [-7.1, 0.68, 36.86], [-3.96, 3.09, 37.06], [-4.21, 0.41, 36.64], [-3.94, 3.24, 33.35], [-13.6, -6.68, 33.97], [-6.76, 3.57, 33.77], [-6.93, 0.92, 33.94]], "largest_force_eV_per_A": 0.045}, "notes_on_the_results": {"warnings": ["The joined cell has rearranged, moving an atom of Na in NaInSe₂ by 1.6 Å, and another search could end elsewhere."]}, "run_times": ["structure search with the learned potential PET-MAD and D3 (233 atoms): 542 s on 16 vCPUs (Intel Xeon).", "r²SCAN+rVV10 potentials and edges of a bulk crystal in our DFT code, 2 runs (4 to 7 atoms): 7 to 10 s each on 16 vCPUs (AMD EPYC, Intel Xeon).", "HSE06 band edges of a bulk crystal in our DFT code, 2 runs (4 to 7 atoms): 7 to 8 s each on 16 vCPUs (AMD EPYC).", "r²SCAN+rVV10 relaxation of a slab in our DFT code, 3 runs (105 to 233 atoms): 170 to 1,277 s each on 16 vCPUs (AMD EPYC, Intel Xeon).", "r²SCAN+rVV10 single point of a slab in our DFT code (233 atoms): 689 s on 60 vCPUs (Intel Xeon).", "r²SCAN+rVV10 single point of a slab in our DFT code, 2 runs (105 to 128 atoms): 211 to 649 s each on 16 vCPUs (Intel Xeon)."]}